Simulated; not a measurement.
{"formula": "LiZrPd", "space_group": "P4/nmm", "property": "Bader charges", "method": {"name": "r²SCAN, with Bader's analysis of the density", "program": "our DFT code", "known_error": "In our tests on over 100 crystals, our DFT code's and VASP's mean charges of an element differed by 0.01 e in the median, and by about 0.3 e at most, in perchlorates, where our DFT code's match a calculation with all the electrons."}, "notes": ["A Bader charge is not an oxidation state: in a salt it's usually smaller, and in an alloy it also counts how the atoms share the space.", "Our own script averages the atoms' charges, and gives any maximum of the density on a bond between two like atoms of a non-metal or metalloid to those atoms.", "Electrons between the atoms, as in an electride, count as an atom's unless the density has a maximum there."], "structure": {"origin_choice": 2, "cell": {"a": 3.325, "c": 9.514}, "sites": [["Li", "2c", 0.25, 0.25, 0.0727], ["Zr", "2c", 0.25, 0.25, 0.3896], ["Pd", "2c", 0.25, 0.25, 0.7687]], "relaxed_in": "r²SCAN", "starting_structure": "a guess, made by putting other elements into another crystal's structure, and relaxing or resizing it with learned potentials"}, "values": {"mean_charges_e": {"Li": 0.85, "Zr": 0.95, "Pd": -1.71}, "mean_basin_volumes_Å3": {"Li": 3.8, "Zr": 17.3, "Pd": 31.0}, "electrons_outside_the_atoms_per_formula_unit": 0.09}, "ground_state": {"method": "r²SCAN", "program": "our DFT code", "energy_above_hull_meV_per_atom": 0, "magnetic_order": "none"}, "notes_on_the_results": {"notes": ["The density has maxima away from the nuclei, whose 0.09 electrons per formula unit belong to no atom."]}, "run_times": {"this_property": ["Our DFT code, r²SCAN single point with Bader charges (6 atoms, 864 k-points): 11 s on 4 vCPUs (AMD EPYC)."]}}